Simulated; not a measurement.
{"property": "how strain changes a point defect's energies", "host": "In0.5Ga0.5As ordered in (001) planes", "formula": "InGaAs2", "defect": "Zn on a site of Ga paired with a vacancy of As", "symbol": "Zn_Ga–v_As", "method": "Plane-wave PAW DFT, in a supercell of 256 sites with one k-point away from Γ, Gaussian smearing of 0.01 eV and no symmetry, at 0 K and without vibrations, dispersion or spin–orbit coupling. Each charge starts from its own lowest site, structure and spin, which a search of many sites, rebonded shapes and random moves had found in r²SCAN and HSE06, without strain and with an older build. Other low shapes or spins were tried again here, and any that came lower was taken. HSE06 relaxed the atoms to 0.005 eV/Å without strain, and to 0.01 at each strain of the series. DD-r²SCAN and r²SCAN each moved the atoms again, without strain. Each method has its own lattice and elastic constants, and its cutoff's middle is 390 eV in HSE06, 450 eV in DD-r²SCAN and 450 eV in r²SCAN. DD-r²SCAN is a dielectric-dependent global hybrid on r²SCAN, whose 8.0% of exact exchange is the inverse of r²SCAN's optical permittivity. Each relaxed cell was searched for lower electronic states. A strained one starts from the unstrained structure and magnetic order, so another form may come lower under strain. Dipoles come from the stress less the perfect supercell's, averaged over the defect's own symmetry. Charged formation energies have Kumagai and Oba's correction, with r²SCAN's static permittivity and its slope in the strain. Their dipoles take the band edge's own slope, in place of the program's estimated offset.", "known_error": "Against measurements, and as a share of their mean size, HSE06 missed the volumes of 12 dopants in Si, Ge, GaAs and diamond by 20% on average, the pressure shifts of 16 levels in Si, Ge, GaAs and InP by 19%, and the traceless dipoles of 6 defects in Si and diamond by 26%, with every clear sign right. Most of those levels' shifts are largely the band's own. No other host was checked, and so no oxide or nitride.", "definitions": "Strain and stress are positive in tension. The conventional cell's a lies along x and its b in the plane of x and y, and tensors are listed as xx, yy, zz, yz, xz and xy. The elastic dipole is minus the formation energy's slope in the strain, with the atoms' chemical potentials fixed. The relaxation volume is that energy's slope in the pressure, where 1 Å³ is 6.24 meV/GPa. It's the crystal's change of volume at a fixed number of sites. An atom's listed neighbours are only its nearest, and may leave out bonds that are over about a tenth longer. So these volumes and the series leave out the new site that a vacancy's atom may take elsewhere, which its formation volume and enthalpy would include. This ordered cell's [1 0 0] is zinc blende's [1 1 0]. A charged defect's values depend on where its electrons go, and have the Fermi level tied to the valence band's top unless they name the conduction band. Where a strain splits either edge, dipoles and slopes take its mean, while the series takes the highest valence state and the lowest conduction one. Under biaxial strain the crystal is a film on the named plane with a free face, and under uniaxial stress a bar along the named direction with free sides, both by linear elasticity. Slopes are for the printed orientation under each equivalent plane or direction. The series takes at each sign the one that lowers the energy most, as if the defect could turn. Each charge is oriented and turned by itself, so the difference of two charges' printed slopes needn't be a level's. The values hold only for the printed form and its copies under the host's symmetry. Any form on an unlike site or along an unlike bond wasn't strained, though it can lie close in energy and have slopes of the other sign.", "notes": [], "host_crystal": {"space_group": "P-4m2", "a_b_c_Å": {"HSE06": [4.16, 4.16, 5.926], "DD-r²SCAN": [4.144, 4.144, 5.91], "r²SCAN": [4.153, 4.153, 5.922]}, "volume_per_atom_Å3": {"HSE06": 25.64, "DD-r²SCAN": 25.38, "r²SCAN": 25.54}, "bulk_modulus_GPa": {"HSE06": 64, "DD-r²SCAN": 66, "r²SCAN": 64}, "elastic_constants_in_HSE06_GPa": {"C11": 119, "C12": 24, "C13": 47, "C33": 100, "C44": 47, "C66": 25}, "band_gap_eV": {"HSE06": 0.61, "DD-r²SCAN": 0.67, "r²SCAN": 0.3}, "gap_under_pressure_meV_per_GPa": {"HSE06": 103.9, "DD-r²SCAN": 99.5, "r²SCAN": 96.0}, "dipole_to_add_per_unit_charge_for_the_conduction_band_in_HSE06_eV": [5.9, 5.9, 8.3, 0.0, 0.0, 0.0]}, "states": [{"charge": 2, "net_spin_μB": 0, "structure_in_HSE06": {"point_group_within_0.04_Å": "m", "in_words": "One Zn has 3 As at 2.41 to 2.42 Å, and lies 0.57 Å from a site of Ga, which in the perfect crystal has 4 neighbours at a mean 2.49 Å. A site of As, which in the perfect crystal has 4 neighbours at a mean 2.56 Å, is empty, with 1 Zn at 3.06 Å, 1 Ga at 3.12 Å and 2 In at 3.15 Å from its middle. The host's other largest moves are Ga by 0.63 Å, In by 0.52 Å and In by 0.52 Å.", "nearest_atoms_Å": ["Zn 1.28 0.00 0.83", "As 2.98 0.00 -0.87", "As 0.78 -2.11 1.91", "As 0.78 2.11 1.91", "Ga -3.89 0.00 0.88", "In -1.26 2.50 -2.75", "In -1.26 -2.50 -2.75"]}, "Bader_charges_and_volumes_in_HSE06": "Zn +0.60 e and 20.2 Å³; the perfect host's As -0.83 e and 31.3 Å³; the perfect host's Ga +0.83 e and 17.1 Å³; the perfect host's In +0.84 e and 22.9 Å³", "elastic_dipole_eV": {"HSE06": [14.0, 8.9, 5.7, 0.0, -1.2, 0.0], "DD-r²SCAN": [14.0, 8.3, 5.3, 0.0, -1.2, 0.0], "r²SCAN": [13.7, 8.0, 5.2, 0.0, -1.2, 0.0]}, "relaxation_volume_Å3": {"HSE06": 24.1, "DD-r²SCAN": 22.5, "r²SCAN": 22.8}, "relaxation_volume_with_the_Fermi_level_at_the_conduction_band_Å3": {"HSE06": 57.4, "DD-r²SCAN": 54.4, "r²SCAN": 53.5}, "slopes_of_the_formation_energy": {"meV_per_%_of_biaxial_strain": {"(0 0 1)": {"HSE06": -176, "DD-r²SCAN": -172, "r²SCAN": -167}}, "meV_per_%_of_strain_under_uniaxial_stress": {"[1 0 0]": {"HSE06": -112, "DD-r²SCAN": -113, "r²SCAN": -111}, "[0 1 0]": {"HSE06": -60, "DD-r²SCAN": -56, "r²SCAN": -53}}}}, {"charge": 0, "net_spin_μB": 0, "structure_in_HSE06": {"point_group_within_0.04_Å": "m", "in_words": "One Zn has 3 As at 2.41 to 2.42 Å, and lies 0.50 Å from a site of Ga, which in the perfect crystal has 4 neighbours at a mean 2.49 Å. A site of As, which in the perfect crystal has 4 neighbours at a mean 2.56 Å, is empty, with 2 In at 2.14 Å, 1 Zn at 2.99 Å and 1 Ga at 3.03 Å from its middle. The host's other largest moves are In by 0.56 Å, In by 0.56 Å and Ga by 0.54 Å.", "nearest_atoms_Å": ["Zn 0.00 -1.26 -0.81", "In -1.53 1.25 2.31", "In 1.53 1.25 2.31", "As 0.00 -3.00 0.86", "As 2.10 -0.81 -1.94", "As -2.10 -0.81 -1.94", "Ga 0.00 3.80 -0.84"]}, "Bader_charges_and_volumes_in_HSE06": "Zn +0.59 e and 20.0 Å³", "elastic_dipole_eV": {"HSE06": [-11.8, 1.3, -2.7, -0.9, 0.0, 0.0], "DD-r²SCAN": [-12.3, 0.9, -3.4, -0.8, 0.0, 0.0], "r²SCAN": [-12.1, 0.7, -3.5, -0.8, 0.0, 0.0]}, "relaxation_volume_Å3": {"HSE06": -11.1, "DD-r²SCAN": -12.0, "r²SCAN": -12.5}, "slopes_of_the_formation_energy": {"meV_per_%_of_biaxial_strain": {"(0 0 1)": {"HSE06": 79, "DD-r²SCAN": 82, "r²SCAN": 80}}, "meV_per_%_of_strain_under_uniaxial_stress": {"[1 0 0]": {"HSE06": 105, "DD-r²SCAN": 107, "r²SCAN": 104}, "[0 1 0]": {"HSE06": -28, "DD-r²SCAN": -27, "r²SCAN": -26}}}}], "levels": [{"transition": "(+2/0)", "notes": ["In DD-r²SCAN and r²SCAN it lies outside the gap."], "above_the_valence_band_eV": {"HSE06": 0.07, "DD-r²SCAN": -0.05, "r²SCAN": -0.22}, "growth_of_its_distance_from_the_valence_band_meV_per_GPa": {"HSE06": -110, "DD-r²SCAN": -108, "r²SCAN": -110}, "growth_of_its_distance_from_the_conduction_band_meV_per_GPa": {"HSE06": 214, "DD-r²SCAN": 207, "r²SCAN": 206}}], "agreement_of_the_methods": "Each of the defect's volumes and slopes has 3 methods. Of the 11 that aren't close to zero, they agree on every sign, and their range is a median 5% of the largest size. They agree on the order of the charges' volumes.", "series_in_HSE06": {"hydrostatic_pressure": {"volume_change_%": [-1.5, 0.0, 1.5], "pressure_GPa": [1.0, 0.0, -0.92], "band_gap_eV": [0.708, 0.608, 0.509], "charge_+2": {"change_in_formation_energy_meV": [141, 0, -146], "the_same_at_the_conduction_band_meV": [341, 0, -343], "mean_distance_from_Zn_to_its_3_nearest_As_Å": [2.403, 2.415, 2.427], "mean_distance_from_an_empty_site_of_As_to_its_neighbours_Å": [3.083, 3.119, 3.153]}, "charge_0": {"change_in_formation_energy_meV": [-74, 0, 59], "mean_distance_from_Zn_to_its_3_nearest_As_Å": [2.408, 2.419, 2.43], "mean_distance_from_an_empty_site_of_As_to_its_neighbours_Å": [2.534, 2.574, 2.611]}, "(+2/0)_above_the_valence_band_eV": [-0.04, 0.067, 0.169], "notes": ["At -1.5%, (+2/0) lies in the valence band, so the charge +2 isn't stable in the gap there, though the supercell holds it."]}, "biaxial_strain_on_(0 0 1)": {"strain_%": [-2.0, -1.0, 0.0, 1.0, 2.0], "stress_GPa": [-2.12, -1.02, 0.0, 0.96, 1.85], "volume_change_per_unit_strain": 1.05, "band_gap_eV": [0.675, 0.645, 0.608, 0.566, 0.484], "rise_of_the_valence_top_beyond_its_mean_slope_meV": [7, 2, 0, 1, 41], "what_spin–orbit_coupling_would_add_to_that_rise_meV": [1, 0, 0, 0, -10], "charge_+2": {"change_in_formation_energy_meV": [323, 169, 0, -181, -301], "the_same_at_the_conduction_band_meV": [457, 243, 0, -265, -549], "mean_distance_from_Zn_to_its_3_nearest_As_Å": [2.397, 2.406, 2.415, 2.425, 2.434], "mean_distance_from_an_empty_site_of_As_to_its_neighbours_Å": [3.067, 3.093, 3.119, 3.144, 3.167]}, "charge_0": {"change_in_formation_energy_meV": [-193, -88, 0, 71, 126], "mean_distance_from_Zn_to_its_3_nearest_As_Å": [2.402, 2.411, 2.419, 2.428, 2.437], "mean_distance_from_an_empty_site_of_As_to_its_neighbours_Å": [2.54, 2.557, 2.574, 2.59, 2.609]}, "(+2/0)_above_the_valence_band_eV": [-0.191, -0.061, 0.067, 0.193, 0.281], "notes": ["At -2% and -1%, (+2/0) lies in the valence band, so the charge +2 isn't stable in the gap there, though the supercell holds it."]}, "uniaxial_stress_along_[1 0 0]_unless_another_is_named": {"strain_%": [-1.0, 0.0, 1.0], "stress_GPa": [-0.99, 0.0, 0.95], "volume_change_per_unit_strain": 0.52, "band_gap_eV": [0.587, 0.608, 0.552], "rise_of_the_valence_top_beyond_its_mean_slope_meV": [39, 0, 36], "what_spin–orbit_coupling_would_add_to_that_rise_meV": [-29, 0, -25], "charge_+2": {"direction": ["[0 1 0]", null, "[1 0 0]"], "change_in_formation_energy_meV": [132, 0, -45], "the_same_at_the_conduction_band_meV": [90, 0, -157], "mean_distance_from_Zn_to_its_3_nearest_As_Å": [2.408, 2.415, 2.417], "mean_distance_from_an_empty_site_of_As_to_its_neighbours_Å": [3.108, 3.119, 3.132]}, "charge_0": {"direction": ["[1 0 0]", null, "[0 1 0]"], "change_in_formation_energy_meV": [-108, 0, -34], "mean_distance_from_Zn_to_its_3_nearest_As_Å": [2.413, 2.419, 2.421], "mean_distance_from_an_empty_site_of_As_to_its_neighbours_Å": [2.575, 2.574, 2.591]}, "(+2/0)_above_the_valence_band_eV": [-0.053, 0.067, 0.073], "notes": ["At -1%, (+2/0) lies in the valence band, so the charge +2 isn't stable in the gap there, though the supercell holds it."]}}, "run_times": ["r²SCAN relaxation and search for lower states of the perfect supercell, in the DFT code (256 atoms): 312 s on 32 vCPUs (AMD EPYC).", "r²SCAN relaxation, in the DFT code, 5 runs (255 atoms): 397 to 1,326 s each on 16 vCPUs (AMD EPYC 9755, Intel Xeon).", "HSE06 relaxation and search for lower states of the perfect supercell, in the DFT code (256 atoms): 104 s on one H200.", "HSE06 relaxation and search for lower states, in the DFT code, 2 runs (255 atoms): 114 to 118 s each on one H100.", "HSE06 relaxations and searches for lower states under strain of the perfect supercell, in the DFT code, 4 runs (256 atoms): 194 to 353 s each on one H200.", "HSE06 relaxations and searches for lower states under strain, in the DFT code, 2 runs (255 atoms): 854 to 863 s each on one H100.", "DD-r²SCAN relaxation and search for lower states of the perfect supercell, in the DFT code (256 atoms): 133 s on one H200.", "DD-r²SCAN relaxation and search for lower states, in the DFT code, 2 runs (255 atoms): 147 to 155 s each on one H100.", "r²SCAN relaxation and search for lower states, in the DFT code, 2 runs (255 atoms): 531 to 649 s each on 32 vCPUs (Intel Xeon)."]}